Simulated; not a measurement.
{"formula": "Fr2O", "space_group": "R-3m", "property": "orbital make-up of the electronic states", "method": {"name": "r²SCAN+rVV10, with Löwdin's projections of the states", "program": "our DFT code", "known_error": "In our tests on 61 crystals, our DFT code and VASP agreed within 0.05 eV on a centre and 1 point on a share nine times in ten, but another choice of orbitals often changes a share by 10 to 60% of itself, and typically moves a centre by 0.1 eV, or by 0.3 for an early metal's d and 0.7 for a metal's p."}, "notes": ["Our DFT code projects the states on free atoms' orbitals, made orthogonal by Löwdin's method, and our own script averages over energy, so counts and shares are approximate.", "A shell's centre is the mean energy of the middle 80% of its filled states, over all its element's atoms, and its marks are the means around their 10% and 90% points. Its count includes its share of the bonds, so a formally empty shell has one too.", "What a shell has below the lowest energy that is counted, as in the 2s bands of N, O and F, is left out, so its count can be short.", "Energies are from the valence-band top, and states are counted down to −12 eV. A shell may have gaps between its marks, so its centre is a mean and needn't be a level. Weight in a distant band can pull a mark far out, and the centre too.", "The shares of the highest filled and the lowest empty state are means over any states that are degenerate with them. Those within 0.3 eV can differ, since a flatter band nearby can outweigh that state.", "The values leave out spin–orbit coupling.", "The remaining notes are on the crystal's structure and ground state.", "Nearly all the compounds of Fr from which the hull is built are copies of like elements' compounds, so a missing competing phase is likelier than usual."], "caution": "Some of these results are doubtful; see the notes after them.", "values": {"filled_shells": {"O 2p": {"electrons_per_atom": 5.4, "centre_eV": -0.4, "lower_mark_eV": -1.6, "upper_mark_eV": -0.1}}, "shares_within_0.3_eV_of_the_valence_band_top_percent": {"O 2p": 87, "the rest": 13}, "shares_within_0.3_eV_of_the_conduction_band_bottom_percent": {"O 2p": 4, "the rest": 96}, "shares_of_the_highest_filled_state_percent": {"O 2p": 86, "the rest": 14}, "shares_of_the_lowest_empty_state_percent": {"the rest": 100}}, "structure": {"cell": {"a": 4.163, "c": 20.731}, "sites": [["Fr", "6c", 0, 0, 0.2561], ["O", "3a", 0, 0, 0]], "relaxed_in": "r²SCAN+rVV10", "starting_structure": "a guess, made by putting other elements into another crystal's structure, with its cell estimated from like compounds, by learned potentials and a fit to DFT's volumes"}, "ground_state": {"method": "r²SCAN+rVV10", "program": "our DFT code", "energy_above_hull_meV_per_atom": 0, "magnetic_order": "none"}, "notes_on_the_results": {"notes": ["The rest of the states lies in shells that aren't named, such as most elements' outer s, or in no orbital, as between the atoms. At the conduction-band bottom it is so large that the named shells are a poor description. Most metals' empty p shells aren't projected on, so their neighbours' counts and shares take in part of that weight.", "The remaining notes are on the crystal's structure and ground state.", "At its size, the gap in r²SCAN+rVV10 is typically 20 to 40% too narrow, by our tests, and can be under half the real one."]}, "run_times": {"this_property": ["Our DFT code, r²SCAN+rVV10 single point with density of states (3 atoms, 7×7×7 k-mesh, 16×16×16 k-mesh for the density of states): 13 s on 16 vCPUs (Intel Xeon)."]}}